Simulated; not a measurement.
{"formula": "Fr2NaRhF6", "space_group": "Fm-3m", "property": "orbital make-up of the electronic states", "method": {"name": "r²SCAN, with Löwdin's projections of the states", "program": "our DFT code", "known_error": "In our tests on 61 crystals, our DFT code and VASP agreed within 0.05 eV on a centre and 1 point on a share nine times in ten, but another choice of orbitals often changes a share by 10 to 60% of itself, and typically moves a centre by 0.1 eV, or by 0.3 for an early metal's d and 0.7 for a metal's p."}, "notes": ["Our DFT code projects the states on free atoms' orbitals, made orthogonal by Löwdin's method, and our own script averages over energy, so counts and shares are approximate.", "A shell's centre is the mean energy of the middle 80% of its filled states, over all its element's atoms, and its marks are the means around their 10% and 90% points. Its count includes its share of the bonds, so a formally empty shell has one too.", "What a shell has below the lowest energy that is counted, as in the 2s bands of N, O and F, is left out, so its count can be short.", "Energies are from the valence-band top, and states are counted down to −12 eV. A shell may have gaps between its marks, so its centre is a mean and needn't be a level. Weight in a distant band can pull a mark far out, and the centre too.", "The shares of the highest filled and the lowest empty state are means over any states that are degenerate with them. Those within 0.3 eV can differ, since a flatter band nearby can outweigh that state.", "The rest of the states lies in shells that aren't named, such as most elements' outer s, or in no orbital, as between the atoms. Most metals' empty p shells aren't projected on, so their neighbours' counts and shares take in part of that weight.", "The values leave out spin–orbit coupling.", "The remaining notes are on the crystal's structure and ground state.", "Nearly all the compounds of Fr from which the hull is built are copies of like elements' compounds, so a missing competing phase is likelier than usual.", "In our tests on compounds of Rh, Ir, Pd, Pt or Au with oxygen or a halogen, the gap in r²SCAN was typically 30 to 50% narrower than HSE06's, which may itself be too wide.", "With spin–orbit coupling a gap in r²SCAN is usually too narrow, so it needn't be nearer the real one than the gap without."], "structure": {"cell": {"a": 8.871}, "sites": [["Fr", "8c", 0.25, 0.25, 0.25], ["Na", "4a", 0, 0, 0], ["Rh", "4b", 0.5, 0.5, 0.5], ["F", "24e", 0.2738, 0, 0]], "relaxed_in": "r²SCAN", "starting_structure": "a guess, made by putting other elements into another crystal's structure, with its cell estimated from like compounds, by learned potentials and a fit to DFT's volumes"}, "values": {"filled_shells": {"Rh 4d": {"electrons_per_atom": 7.1, "centre_eV": -1.71, "lower_mark_eV": -5.7, "upper_mark_eV": 0.0}, "F 2p": {"electrons_per_atom": 5.7, "centre_eV": -3.76, "lower_mark_eV": -5.6, "upper_mark_eV": -2.3}}, "shares_within_0.3_eV_of_the_valence_band_top_percent": {"Rh 4d": 72, "F 2p": 26, "the rest": 2}, "shares_within_0.3_eV_of_the_conduction_band_bottom_percent": {"Rh 4d": 66, "F 2p": 27, "the rest": 7}, "shares_of_the_highest_filled_state_percent": {"Rh 4d": 72, "F 2p": 27, "the rest": 1}, "shares_of_the_lowest_empty_state_percent": {"Rh 4d": 66, "F 2p": 22, "the rest": 12}}, "ground_state": {"method": "r²SCAN", "program": "our DFT code", "energy_above_hull_meV_per_atom": 0, "magnetic_order": "none"}, "run_times": {"this_property": ["Our DFT code, r²SCAN single point with density of states (10 atoms, 5×5×5 k-mesh, 11×11×11 k-mesh for the density of states): 14 s on 16 vCPUs (Intel Xeon)."]}}